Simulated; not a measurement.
{"formula": "Fr2GdAgCl6", "space_group": "Fm-3m", "property": "effective masses", "method": {"name": "r²SCAN+rVV10 without spin–orbit coupling or phonons, as the bare bands' conductivity masses, averaged over each edge's carriers at 300 K", "program": "The DFT code and BoltzTraP2 26.3.1", "known_error": "We have no test on magnets or on bands as narrow as its electrons', whose masses depend strongly on the functional, and whose real carriers often hop as small polarons."}, "notes": ["The distance to the next band is the least at one k-point, among the states within 0.1 eV of the edge.", "A density-of-states mass is that of one band with both spins which would hold as many carriers.", "Spin–orbit coupling on its heavy atoms can change the masses markedly.", "Spin–orbit coupling splits a degenerate valence top, and in our tests on nine cubic crystals made the holes' density-of-states mass 1.8 times lighter.", "The moments are held in their order, which a real crystal may have lost at 300 K. Another order, even of nearly the same energy, can halve or double a heavy mass.", "Values are capped at 50 mₑ. A heavier mass is only rough, and the interpolation's noise can make it far too light.", "The remaining notes are on the crystal's structure and ground state.", "Nearly all the compounds of Fr from which the hull is built are copies of like elements' compounds, so a missing competing phase is likelier than usual.", "The gap of a halide in r²SCAN+rVV10 is typically 25 to 35% too narrow, by our tests.", "With spin–orbit coupling a gap in r²SCAN+rVV10 is usually too narrow, so it needn't be nearer the real one than the gap without.", "r²SCAN+rVV10 can choose the wrong magnetic order, or give one to a crystal that really has none."], "caution": "Some of these results are doubtful; see the notes after them.", "structure": {"cell": {"a": 10.72}, "sites": [["Fr", "8c", 0.25, 0.25, 0.25], ["Ag", "4a", 0, 0, 0], ["Gd", "4b", 0.5, 0.5, 0.5], ["Cl", "24e", 0.2526, 0, 0]], "relaxed_in": "r²SCAN+rVV10", "starting_structure": "a guess, made by putting other elements into another crystal's structure, with its cell estimated from like compounds, by learned potentials and a fit to DFT's volumes"}, "values": {"electron_mass_mₑ": "over 50", "electron_density_of_states_mass_mₑ": 26, "effective_density_of_conduction_states_at_300_K_per_cm3": 3.3e+21, "conduction_bottom_at": "Γ", "distance_to_the_next_conduction_band_of_its_spin_eV": 0.06, "distance_to_the_conduction_bottom_of_the_other_spin_eV": 1.0, "hole_mass_mₑ": 1.1, "hole_density_of_states_mass_mₑ": 6.0, "effective_density_of_valence_states_at_300_K_per_cm3": 3.7e+20, "valence_top_at": "L", "distance_to_the_next_valence_band_of_its_spin_eV": 0.0, "distance_to_the_valence_top_of_the_other_spin_eV": 0.04}, "ground_state": {"method": "r²SCAN+rVV10", "program": "dft", "energy_above_hull_meV_per_atom": 0, "magnetic_order": "ferromagnetic", "kind_of_order_is_decided_in_this_method": false}, "notes_on_the_results": {"notes": ["Electrons, whose edge lies at Γ: 750 mₑ in all directions. Their density-of-states mass, that of one band with both spins which would hold as many carriers as all their valleys do, is 25.7 mₑ. At the edge's own wavevector, the next band of its spin lies 0.08 eV higher. Among the states within 0.1 eV of the edge, that vertical distance falls to about 0.06 eV. The other spin's edge lies about 1.00 eV higher.", "Two bands of one spin meet at the valence top, to within 5 meV.", "HSE06 puts the conduction bottom in the other spin, so the electrons' masses may differ from these.", "The conduction bottom is probably gadolinium's empty 4f level, as it chiefly was in 161 of the 162 similar crystals with such heavy electrons whose edges we analysed. The electrons' masses then depend strongly on where that level falls, and in one repeat a second code's was nearly three times as heavy.", "The remaining notes are on the crystal's structure and ground state.", "The magnetic order is undecided, since the lowest states are too close to rank with confidence. The spins lie 7.6 Å or more apart and hardly couple, so they would be paramagnetic at all but the lowest temperatures."]}, "run_times": {"this_property": ["r²SCAN+rVV10 single point with band energies, 6 runs (10 atoms, 128 k-points, spin-polarised): from 31 s (bands at 88 k-points) to 91 s (bands at 320 k-points) on 16 vCPUs (Intel Xeon), summing to 5.9 min.", "BoltzTraP2, band interpolation and Boltzmann transport (10 atoms, 11 bands, 396 irreducible k-points): 12 s on 4 vCPUs (Intel Xeon).", "Together these used 95 vCPU-minutes."]}}